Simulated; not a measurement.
{"material": "Pn-3m Cu₂O(110) on F-43m SiC(110)", "family": "junctions of semiconductors and insulators", "design": {"substrate": "SiC", "film": "Cu2O", "fit": 1}, "method": "One abrupt interface between two stoichiometric slabs in vacuum, at 0 K, with the film strained to the substrate. Indices are on the axes of each space group's standard setting. Each crystal was relaxed beforehand in r²SCAN+rVV10 in VASP. The learned potential PET-MAD ranked its faces and endings, and with D3 chose the arrangement, and but for magnetic metals and some other magnets set the film's thinning and inner displacements and each slab's far face, which DFT holds as they are. r²SCAN+rVV10 in our DFT code (PAW, 480 eV, dipole correction) relaxed up to 6 Å on each side of the interface, and the same atoms of each slab alone, for up to three pairs of endings. The values are those of the pair with the highest work of separation less the cost of its two cuts, which is the potential's less what the bare slabs gain in DFT. Band edges are those of the unstrained bulk crystals in HSE06, plus any spin–orbit shift from r²SCAN in VASP, lined up by the atoms' potentials in each slab's middle, and followed to the interface along any field there.", "check_against_measurements": {"summary": "The valence offsets were compared with published measurements on 103 pairs, whatever face was measured, and the conduction offsets on 40, many of them derived from measured gaps. They were 0.91 and 0.93 eV off (root mean square). Half of the valence offsets were within 0.38 eV, but 19 missed by over 1 eV, and the worst by 3.9 eV. Sorted afterwards, those with a face that is said to be made neutral by a partly filled plane, or with a warning of a field, did no better than predicting no change, and those with a gap of over 6 eV were about 1.2 eV off. The work and the dipole are unchecked. About a fifth of the library was added after this comparison: most of its magnets, ordered alloys and semimetals, every crystal of over 24 atoms, and those with Pr, Nd or a noble gas.", "properties": {"valence offset": {"bar": "missed, with a mean error in a change of 0.92 eV, against a bar of 0.35 and 1.76 for predicting no change", "least_change_taken_as_resolved": "0.95 eV"}, "conduction offset": {"bar": "missed, with a mean error in a change of 0.70 eV, against a bar of 0.35 and 1.42 for predicting no change", "least_change_taken_as_resolved": "0.95 eV"}}}, "known_limit": "Our DFT code often warns that a k-mesh, which is shifted off Γ, lacks the crystal's symmetry. For 107 bulk crystals with that warning, the HSE06 gaps were within 0.1 eV of VASP's. Its effect on the slabs is untested.", "warnings": ["Nothing tests how far the two crystals would react in time, or whether this interface could be grown. Other faces, endings or oxygen contents can give very different values."], "caution": "Some of these results are doubtful; see the notes after them.", "substrate": {"formula": "SiC", "space_group": "F-43m", "lattice_lengths_A": [4.35, 4.35, 4.35], "face": "(110)", "cells_in_the_ending": 1, "outer_planes_before_relaxing": "SiC, SiC at 1.5 Å", "on_the_relaxed_bare_face": "each element's outermost atom lies at a depth of 0.0 Å for C and 0.2 Å for Si", "hse06_gap_eV": 2.22, "r2scan_rvv10_gap_without_spin_orbit_coupling_eV": 1.68, "spin_orbit_coupling_included": false, "bare_ionisation_energy_eV": 6.72, "bare_electron_affinity_eV": 4.49}, "film": {"formula": "Cu2O", "space_group": "Pn-3m", "lattice_lengths_A": [4.24, 4.24, 4.24], "face": "(110)", "cells_in_the_ending": 1, "outer_planes_before_relaxing": "Cu, Cu₂O₂ at 1.5 Å, Cu₂ at 3.0 Å (the cut goes through a plane of Cu₂, and leaves it partly filled, with Cu)", "on_the_relaxed_bare_face": "each element's outermost atom lies at a depth of 0.0 Å for Cu and 0.4 Å for O", "note": "The lattice lengths are the unstrained crystal's, and the bare levels the strained film's.", "hse06_gap_eV": 1.95, "r2scan_rvv10_gap_without_spin_orbit_coupling_eV": 0.79, "spin_orbit_coupling_included": true, "bare_ionisation_energy_eV": 5.27, "bare_electron_affinity_eV": 3.32}, "fit": "1 cell of Cu₂O(110) on 2 of SiC(110), with [001] along [001], in 26.8 Å² and 96 atoms; the film is strained by +2.6% and +2.6% in the plane and −4.5% along its normal", "values": {"valence_offset_eV": 0.67, "conduction_offset_eV": 0.39, "work_of_separation_J_per_m2": 2.68, "shortest_distance_across_A": 1.7, "interface_dipole_eV": -0.78, "alignment": "staggered (type II), with the lower conduction edge in SiC and the higher valence edge in Cu₂O"}, "standard_errors": {}, "definitions": {"valence_offset_eV": "The film's valence edge less the substrate's.", "conduction_offset_eV": "The film's conduction edge less the substrate's.", "work_of_separation_J_per_m2": "The energy to part the interface into two relaxed slabs, with the film still strained.", "shortest_distance_across_A": "The shortest distance between an atom of the substrate and one of the film.", "interface_dipole_eV": "How far joining raises the film's levels against the substrate's, from where a common vacuum level puts them."}, "search": ["the learned potential PET-MAD, with D3's dispersion, relaxed 32 placings, and has a work of separation of 2.75 J/m² for this one", "SiC ends, before relaxing and in one cell of its face, in SiC, SiC at 1.5 Å", "Cu₂O ends, before relaxing and in one cell of its face, in Cu, Cu₂O₂ at 1.5 Å, Cu₂ at 3.0 Å (the cut goes through a plane of Cu₂, and leaves it partly filled, with Cu)"], "other_endings": [], "bonding": "shortest distance across 1.70 Å (O–Si, the film's atom first); contacts within 1.17 times their covalent radii and 0.7 Å of both atoms' shortest: O–Si 3.7 per nm² at 1.70 Å, Cu–C 7.5 per nm² at 1.89–1.94 Å", "structure": {"cell_A": [[0.0, 4.35, 0.0], [-6.152, 0.0, 0.0], [0.0, 0.0, 53.76]], "symbols": "Si C Si C Si C Si C Si C Si C Si C Si C Si C Si C Si C Si C Si C Si C Si C Si C Si C Si C Si C Si C Si C Si C Si C Si C Cu Cu Cu O O Cu Cu Cu Cu O O Cu Cu Cu Cu O O Cu Cu Cu Cu O O Cu Cu Cu Cu O O Cu Cu Cu Cu O O Cu Cu Cu Cu O O Cu Cu Cu Cu O O Cu", "substrate_atoms": 48, "positions_from_the_learned_potential_A": [[-1.54, 1.95, 7.35], [-3.08, 1.13, 7.11], [-3.08, 0.0, 8.58], [-1.54, 3.29, 8.62], [-1.54, 2.17, 10.19], [-3.08, 1.08, 10.17], [-3.08, 0.0, 11.71], [-1.54, 3.27, 11.71], [-1.54, 2.18, 13.24], [-3.08, 1.09, 13.24], [-3.08, 0.0, 14.78], [-1.54, 3.26, 14.78], [-1.54, 2.18, 16.32], [-3.08, 1.09, 16.32], [-3.08, 0.0, 17.86], [-1.54, 3.26, 17.86], [-1.54, 2.18, 19.39], [-3.08, 1.09, 19.41], [-3.08, 0.0, 20.95], [-1.54, 3.26, 20.92], [-1.55, 2.18, 22.46], [-3.07, 1.08, 22.53], [-3.06, 4.26, 24.07], [-1.53, 3.26, 23.97], [-4.62, 1.95, 7.35], [-0.0, 1.13, 7.11], [-0.0, 0.0, 8.58], [-4.62, 3.29, 8.62], [-4.62, 2.17, 10.19], [-0.0, 1.08, 10.17], [-0.0, 0.0, 11.71], [-4.62, 3.27, 11.71], [-4.61, 2.18, 13.24], [0.0, 1.09, 13.24], [-6.15, 0.0, 14.78], [-4.61, 3.26, 14.78], [-4.61, 2.18, 16.32], [-6.15, 1.09, 16.32], [-6.15, 0.0, 17.86], [-4.61, 3.26, 17.86], [-4.61, 2.18, 19.39], [-6.15, 1.09, 19.39], [-6.15, 4.34, 20.9], [-4.61, 3.26, 20.93], [-4.6, 2.17, 22.47], [-0.01, 1.12, 22.43], [-0.01, 4.22, 23.77], [-4.61, 3.31, 23.93], [-2.82, 3.93, 46.65], [-1.22, 1.2, 45.92], [-4.42, 1.2, 45.91], [-2.82, 2.13, 46.04], [-5.89, 0.16, 46.01], [-5.89, 3.31, 44.63], [-2.8, 3.05, 44.39], [-4.33, 1.1, 43.14], [-1.28, 1.1, 43.15], [-5.88, 2.12, 43.21], [-2.81, 0.05, 43.1], [-2.8, 3.2, 41.73], [-5.88, 3.2, 41.73], [-1.27, 1.02, 40.3], [-4.35, 1.02, 40.3], [-2.81, 2.05, 40.3], [-5.88, 0.0, 40.3], [-5.88, 3.2, 38.87], [-2.8, 3.2, 38.87], [-4.35, 1.02, 37.44], [-1.27, 1.02, 37.44], [-5.88, 2.05, 37.44], [-2.81, 0.0, 37.44], [-2.8, 3.2, 36.01], [-5.88, 3.2, 36.0], [-1.27, 1.02, 34.57], [-4.35, 1.02, 34.57], [-2.81, 2.05, 34.57], [-5.88, 0.0, 34.57], [-5.88, 3.2, 33.14], [-2.8, 3.2, 33.14], [-4.35, 1.02, 31.71], [-1.27, 1.02, 31.71], [-5.88, 2.05, 31.71], [-2.81, 0.0, 31.71], [-2.8, 3.2, 30.28], [-5.88, 3.2, 30.28], [-1.3, 1.24, 28.9], [-4.33, 1.21, 28.89], [-2.83, 2.31, 28.64], [-5.89, 0.19, 29.05], [-6.04, 3.16, 27.83], [-2.9, 3.55, 27.19], [-4.85, 0.54, 26.41], [-1.67, 1.99, 25.44], [-0.22, 1.65, 26.8], [-3.02, 0.48, 25.67], [-5.41, 2.62, 25.49]], "relaxed_positions_A": [[-1.54, 1.95, 7.35], [-3.08, 1.13, 7.11], [-3.08, 0.0, 8.58], [-1.54, 3.29, 8.62], [-1.54, 2.17, 10.19], [-3.08, 1.08, 10.17], [-3.08, 0.0, 11.71], [-1.54, 3.27, 11.71], [-1.54, 2.18, 13.24], [-3.08, 1.09, 13.24], [-3.08, 0.0, 14.78], [-1.54, 3.26, 14.78], [-1.54, 2.18, 16.32], [-3.08, 1.09, 16.32], [-3.08, 0.0, 17.86], [-1.54, 3.26, 17.86], [-1.54, 2.18, 19.4], [-3.08, 1.09, 19.41], [-3.08, 0.01, 20.97], [-1.54, 3.27, 20.93], [-1.55, 2.19, 22.48], [-3.08, 1.1, 22.55], [-3.05, 4.28, 24.09], [-1.53, 3.28, 23.97], [-4.62, 1.95, 7.35], [-0.0, 1.13, 7.11], [-0.0, 0.0, 8.58], [-4.62, 3.29, 8.62], [-4.62, 2.17, 10.19], [-0.0, 1.08, 10.17], [-0.0, 0.0, 11.71], [-4.62, 3.27, 11.71], [-4.61, 2.18, 13.24], [0.0, 1.09, 13.24], [-6.15, 0.0, 14.78], [-4.61, 3.26, 14.78], [-4.61, 2.18, 16.32], [-6.15, 1.09, 16.32], [-6.15, 0.0, 17.86], [-4.61, 3.26, 17.86], [-4.61, 2.18, 19.4], [-6.15, 1.1, 19.39], [-6.15, 4.34, 20.91], [-4.61, 3.27, 20.94], [-4.61, 2.18, 22.49], [-0.01, 1.13, 22.44], [-0.01, 4.27, 23.81], [-4.62, 3.33, 23.97], [-2.83, 3.85, 46.64], [-1.23, 1.12, 45.92], [-4.43, 1.12, 45.91], [-2.83, 2.05, 46.04], [-5.9, 0.08, 46.0], [-5.9, 3.23, 44.63], [-2.81, 2.97, 44.39], [-4.34, 1.02, 43.14], [-1.29, 1.02, 43.15], [-5.89, 2.03, 43.21], [-2.82, -0.04, 43.1], [-2.82, 3.12, 41.73], [-5.89, 3.12, 41.73], [-1.28, 0.94, 40.3], [-4.36, 0.94, 40.3], [-2.82, 1.96, 40.3], [-5.89, -0.08, 40.3], [-5.89, 3.12, 38.87], [-2.82, 3.12, 38.87], [-4.36, 0.94, 37.44], [-1.28, 0.94, 37.44], [-5.89, 1.96, 37.44], [-2.82, -0.08, 37.44], [-2.82, 3.12, 36.01], [-5.89, 3.12, 36.0], [-1.28, 0.94, 34.57], [-4.36, 0.94, 34.57], [-2.82, 1.96, 34.57], [-5.89, -0.08, 34.57], [-5.89, 3.12, 33.14], [-2.82, 3.12, 33.14], [-4.36, 0.94, 31.71], [-1.28, 0.94, 31.71], [-5.89, 1.96, 31.71], [-2.82, -0.08, 31.71], [-2.82, 3.12, 30.28], [-5.89, 3.12, 30.28], [-1.34, 1.14, 28.88], [-4.33, 1.14, 28.87], [-2.85, 2.25, 28.62], [-5.91, 0.12, 29.05], [-6.11, 3.1, 27.82], [-2.84, 3.56, 27.2], [-4.88, 0.34, 26.42], [-1.58, 2.0, 25.44], [-0.2, 1.58, 26.8], [-2.99, 0.5, 25.69], [-5.29, 2.45, 25.5]], "largest_force_eV_per_A": 0.051}, "notes_on_the_results": {"warnings": ["Cu₂O's bare levels, and so the dipole, are those of its partly filled plane, and may be far from a real surface's. So may the line-up, where the crystals hardly bond.", "The joined cell has rearranged, moving an atom of Cu in Cu₂O by 1.3 Å, and another search could end elsewhere.", "Alone, the slab of Cu₂O has rearranged, moving an atom of Cu by 1.8 Å. Its bare levels are that slab's, and the work is measured against it."]}, "run_times": ["structure search with the learned potential PET-MAD and D3 (96 atoms): 523 s on 16 vCPUs (AMD EPYC).", "r²SCAN+rVV10 potentials and edges of a bulk crystal in our DFT code, 2 runs (2 to 6 atoms): 6 s each on 16 vCPUs (AMD EPYC, Intel Xeon).", "HSE06 band edges of a bulk crystal in our DFT code, 2 runs (2 to 6 atoms): 8 to 9 s each on 16 vCPUs (AMD EPYC, Intel Xeon).", "r²SCAN+rVV10 relaxation of a slab in our DFT code, 3 runs (48 to 96 atoms): 25 to 629 s each on 16 vCPUs (AMD EPYC, Intel Xeon).", "r²SCAN+rVV10 single point of a slab in our DFT code, 3 runs (48 to 96 atoms): 13 to 112 s each on 16 vCPUs (AMD EPYC)."]}